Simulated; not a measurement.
{"formula": "Ra2CaRuO6", "space_group": "Fm-3m", "property": "Bader charges", "method": {"name": "r²SCAN, with Bader's analysis of the density", "program": "our DFT code", "known_error": "In our tests on over 100 crystals, our DFT code's and VASP's mean charges of an element differed by 0.01 e in the median, and by about 0.3 e at most, in perchlorates, where our DFT code's match a calculation with all the electrons."}, "notes": ["A Bader charge is not an oxidation state: in a salt it's usually smaller, and in an alloy it also counts how the atoms share the space.", "Our own script averages the atoms' charges, and gives any maximum of the density on a bond between two like atoms of a non-metal or metalloid to those atoms.", "Electrons between the atoms, as in an electride, count as an atom's unless the density has a maximum there.", "The values leave out spin–orbit coupling.", "The remaining notes are on the crystal's structure and ground state.", "Nearly all the compounds of Ra from which the hull is built are copies of like elements' compounds, so a missing competing phase is likelier than usual.", "Without a U, r²SCAN can turn an insulating oxide or halide with moments into a metal.", "The magnetic orders were compared without spin–orbit coupling, which is strong on Ru, and can change which is lowest.", "r²SCAN can give a metal moments that are too large, or that the real one lacks, and can choose the wrong order."], "caution": "The crystal's structure or ground state is in some doubt; see the notes after the results.", "structure": {"cell": {"a": 8.439}, "sites": [["Ra", "8c", 0.25, 0.25, 0.25], ["Ca", "4a", 0, 0, 0], ["Ru", "4b", 0.5, 0.5, 0.5], ["O", "24e", 0.2721, 0, 0]], "relaxed_in": "r²SCAN", "starting_structure": "a guess, made by putting other elements into another crystal's structure, with its cell estimated from like compounds, by learned potentials and a fit to DFT's volumes"}, "values": {"mean_charges_e": {"Ra": 1.63, "Ca": 1.56, "Ru": 2.24, "O": -1.18}, "mean_basin_volumes_Å3": {"Ra": 25.3, "Ca": 10.9, "Ru": 9.2, "O": 13.3}}, "ground_state": {"method": "r²SCAN", "program": "our DFT code", "energy_above_hull_meV_per_atom": 0, "magnetic_order": "antiferromagnetic"}, "notes_on_the_results": {"notes": ["The remaining notes are on the crystal's structure and ground state.", "The Ru ions lie on a symmetry axis and, by a rough count from the net moment, may have their d level partly filled. Uniform strains that split it led to no clearly lower state, but no run started from a Jahn–Teller distortion that alternates from ion to ion. So r²SCAN could have missed a gap that needs such a distortion, or an order of the orbitals or charges.", "In its magnetic order, a distortion strains the crystal by up to 0.2%, which is averaged out in the structure that is given."]}, "run_times": {"this_property": ["Our DFT code, r²SCAN single point with Bader charges (20 atoms, 432 k-points, spin-polarised): 55 s on 16 vCPUs (Intel Xeon)."]}}